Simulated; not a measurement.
{"series": "Pairs of Sc on a site of Ga with a defect on a site of Ga in wurtzite GaN, at the charge 0", "what_changes": "the partner", "about": "These values are gathered from the members' own records, and the series may have further members that aren't given here. A pair of members is compared in the methods that have both. The methods disagree on it if two put it in opposite orders, each by more than any stated margin, and it's otherwise too close to tell if one is within that margin. Signs are counted likewise. A percentage is null where the mean size is within the margin. Agreement between methods doesn't show that they're right.", "quantities": [{"quantity": "the relaxation volume, in Å³", "methods_and_checks": ["Plane-wave PAW DFT, from supercells' stresses, with each method on its own lattice. Against measurements, and as a share of their mean size, HSE06 missed the volumes of 12 dopants in Si, Ge, GaAs and diamond by 20% on average, the pressure shifts of 16 levels in Si, Ge, GaAs and InP by 19%, and the traceless dipoles of 6 defects in Si and diamond by 26%, with every clear sign right. Most of those levels' shifts are largely the band's own. No other host was checked, and so no oxide or nitride."], "members": [{"member": "B on a site of Ga", "HSE06": -7.9, "DD-r²SCAN": -7.3, "r²SCAN": -7.6}, {"member": "a vacancy of Ga", "HSE06": 9.1, "DD-r²SCAN": 9.0, "r²SCAN": 7.9}], "agreement": {"margin": 0.7, "all methods": {"on_each_member's_sign": {"agree": 2, "disagree": 0}, "on_each_pair's_order": {"agree": 1, "disagree": 0}}, "DD-r²SCAN against HSE06": {"on_each_member's_sign": {"agree": 2, "disagree": 0}, "on_each_pair's_order": {"agree": 1, "disagree": 0}, "mean_difference": 0.25, "mean_absolute_difference_as_percent_of_the_mean_size": 4.1, "mean_absolute_difference_in_changes_between_members_as_percent_of_their_mean_size": 4.1}, "r²SCAN against HSE06": {"on_each_member's_sign": {"agree": 2, "disagree": 0}, "on_each_pair's_order": {"agree": 1, "disagree": 0}, "mean_difference": -0.45, "mean_absolute_difference_as_percent_of_the_mean_size": 8.8, "mean_absolute_difference_in_changes_between_members_as_percent_of_their_mean_size": 8.8}}}]}